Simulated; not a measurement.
{"material": "P-6m2 NbN(10-10) on Pm-3m UO₃(100)", "family": "metals on semiconductors and insulators", "design": {"substrate": "UO3", "film": "NbN P-6m2", "fit": 1}, "method": "One abrupt interface between two stoichiometric slabs in vacuum, at 0 K, with the film strained to the substrate. Indices are on the axes of each space group's standard setting. Each crystal was relaxed beforehand in r²SCAN+rVV10 in VASP. The learned potential PET-MAD ranked its faces and endings, and with D3 chose the arrangement, and but for magnetic metals and some other magnets set the film's thinning and inner displacements and each slab's far face, which DFT holds as they are. r²SCAN+rVV10 in our DFT code (PAW, 480 eV, dipole correction) relaxed up to 6 Å on each side of the interface, and the same atoms of each slab alone, for up to three pairs of endings. The values are those of the pair with the highest work of separation less the cost of its two cuts, which is the potential's less what the bare slabs gain in DFT. Band edges are those of the unstrained bulk crystals in HSE06, plus any spin–orbit shift from r²SCAN in VASP, lined up by the atoms' potentials in each slab's middle, and followed to the interface along any field there.", "check_against_measurements": {"summary": "The barriers were compared with published measurements on 249 pairs, whatever face was measured and with a pair's two barriers related by its measured gap, and were 0.45 eV off for electrons and 0.53 for holes (root mean square), with the largest misses on wide gaps. Their differences between two substrates under one metal beat predicting none, though for electrons only narrowly without the gaps of over 5 eV, but those between two metals on one substrate didn't: they were 0.44 eV off against 0.38, though 70% of those measured at 0.2 eV or more had the right sign. The works were compared with those of 62 pairs, mostly from liquid drops on ceramics or glass and then raised by 28% (the median by which the solid metals' calculated surface energies exceed their liquids' measured surface tensions), and were 0.76 J/m² too high on average, most of all on nitrides, SiC and diamond, and their differences were worse than predicting none (1.04 against 0.54 J/m²). The dipole is unchecked. Where two metals' barriers were calculated to differ by 0.65 eV or more, the measured difference was typically a third of that, so a ranking of metals is the calculation's, and may not hold in real contacts. The 25 electron barriers that were calculated at 0.6 eV or less, with 1.5 eV or more for holes, were 0.5 eV too low on average. About a fifth of the library was added after this comparison: most of its magnets, ordered alloys and semimetals, every crystal of over 24 atoms, and those with Pr, Nd or a noble gas. Eleven electron barriers with those metals, seven of them Cr's, were then 0.77 eV off, or 0.43 without Cr on BN, which was 2.2 eV too low. Three more were stopped unfinished.", "properties": {"electron barrier": {"bar": "missed, with an error in a change of substrate of 0.63 eV, against a bar of 0.40 and 1.31 for predicting no change", "least_change_taken_as_resolved": "0.65 eV"}, "hole barrier": {"bar": "missed, with an error in a change of substrate of 0.80 eV, against a bar of 0.40 and 1.71 for predicting no change", "least_change_taken_as_resolved": "0.8 eV"}}, "failed": {"a barrier's change between two metals on one substrate": "an error of 0.44 eV, against a bar of 0.40 and 0.38 for predicting no change", "work of separation": "an error in a change of 1.04 J/m², against a bar of 0.45 and 0.54 for predicting no change"}}, "warnings": ["Nothing tests how far the two crystals would react in time, or whether this interface could be grown. Other faces, endings or oxygen contents can give very different values."], "caution": "Some of these results are doubtful; see the notes after them.", "substrate": {"formula": "UO3", "space_group": "Pm-3m", "lattice_lengths_A": [4.131, 4.131, 4.131], "face": "(100)", "cells_in_the_ending": 2, "outer_planes_before_relaxing": "O, U₂O₄ at 2.1 Å", "on_the_relaxed_bare_face": "each element's outermost atom lies at a depth of 0.0 Å for O and 1.8 Å for U", "hse06_gap_eV": 2.34, "r2scan_rvv10_gap_without_spin_orbit_coupling_eV": 1.84, "spin_orbit_coupling_included": true, "bare_ionisation_energy_eV": 7.33, "bare_electron_affinity_eV": 4.99}, "film": {"formula": "NbN", "space_group": "P-6m2", "lattice_lengths_A": [2.948, 2.948, 2.873], "face": "(10-10)", "cells_in_the_ending": 1, "outer_planes_before_relaxing": "N, Nb at 0.9 Å, N at 2.6 Å", "on_the_relaxed_bare_face": "each element's outermost atom lies at a depth of 0.0 Å for N and 0.6 Å for Nb", "note": "The lattice lengths are the unstrained crystal's, and the bare levels the strained film's.", "bare_work_function_eV": 5.57}, "fit": "4 cells of NbN(10-10) on 2 of UO₃(100), with [1-210] along [011], in 34.1 Å² and 80 atoms; the film is strained by +1.7% and −0.9% in the plane and −0.1% along its normal", "values": {"electron_barrier_eV": 0.34, "hole_barrier_eV": 2.0, "work_of_separation_J_per_m2": 0.59, "shortest_distance_across_A": 1.84, "interface_dipole_eV": 0.25}, "standard_errors": {}, "definitions": {"electron_barrier_eV": "The substrate's conduction edge less the Fermi level.", "hole_barrier_eV": "The Fermi level less the substrate's valence edge.", "work_of_separation_J_per_m2": "The energy to part the interface into two relaxed slabs, with the film still strained.", "shortest_distance_across_A": "The shortest distance between an atom of the substrate and one of the film.", "interface_dipole_eV": "How far joining raises the film's levels against the substrate's, from where a common vacuum level puts them."}, "search": ["the learned potential PET-MAD, with D3's dispersion, relaxed 32 placings, and has a work of separation of 1.01 J/m² for this one", "UO₃(100) is made neutral by a partly filled outer plane, and ends, before relaxing and in 2 cells of its face, in O, U₂O₄ at 2.1 Å", "NbN ends, before relaxing and in one cell of its face, in N, Nb at 0.9 Å, N at 2.6 Å"], "other_endings": [], "bonding": "shortest distance across 1.84 Å (Nb–O, the film's atom first); contacts within 1.17 times their covalent radii and 0.7 Å of both atoms' shortest: Nb–O 2.9 per nm² at 1.84 Å", "structure": {"cell_A": [[4.131, 4.131, 0.0], [-4.131, 4.131, 0.0], [0.0, 0.0, 48.0]], "symbols": "O U O O U O O O O U O O U O O O O U O O U O O O O U O O U O O O O U O O U O O O Nb N Nb N Nb N Nb N Nb N Nb N Nb N Nb N Nb N Nb N Nb N Nb N Nb N Nb N Nb N Nb N Nb N Nb N Nb N Nb N", "substrate_atoms": 40, "positions_from_the_learned_potential_A": [[-4.09, 4.11, 7.15], [4.09, 4.11, 8.93], [1.88, 4.49, 8.88], [-0.43, 6.02, 8.92], [-0.04, 4.11, 9.01], [-1.96, 3.72, 9.02], [0.35, 2.19, 8.96], [4.05, 4.11, 10.83], [0.03, 4.15, 11.19], [0.0, 0.0, 13.13], [2.07, 4.13, 13.13], [0.0, 6.2, 13.13], [0.0, 4.13, 13.13], [-2.07, 4.13, 13.13], [0.0, 2.07, 13.13], [0.0, 0.0, 15.2], [0.0, 4.13, 15.2], [0.0, 0.0, 17.26], [2.07, 4.13, 17.26], [0.0, 6.2, 17.26], [0.0, 4.13, 17.26], [-2.07, 4.13, 17.26], [0.0, 2.07, 17.26], [0.0, 0.0, 19.33], [0.0, 4.13, 19.33], [0.0, 0.0, 21.39], [2.07, 4.13, 21.39], [0.0, 6.2, 21.39], [0.0, 4.13, 21.39], [-2.07, 4.13, 21.39], [0.0, 2.07, 21.39], [4.06, 4.13, 23.56], [0.08, 4.12, 23.64], [4.12, 4.13, 25.55], [1.93, 3.84, 25.82], [0.31, 6.39, 25.8], [-0.0, 4.13, 25.58], [-1.95, 4.43, 25.58], [-0.3, 1.86, 25.81], [-0.24, 4.14, 27.74], [-0.27, 4.14, 40.85], [-0.28, 2.07, 40.01], [-1.31, 3.1, 38.33], [2.82, 5.17, 37.47], [-0.28, 4.14, 35.77], [-0.27, 2.07, 34.92], [-1.29, 3.12, 33.19], [2.8, 5.19, 32.34], [1.79, 6.21, 30.63], [-0.28, 2.08, 29.95], [1.79, 6.21, 40.85], [1.79, 4.14, 40.01], [0.76, 5.17, 38.33], [0.76, 3.1, 37.47], [1.79, 6.2, 35.77], [1.79, 4.14, 34.92], [0.74, 5.16, 33.19], [0.81, 3.05, 32.45], [-0.27, 4.14, 29.55], [1.79, 4.14, 29.95], [1.79, 2.08, 40.85], [-2.34, 4.14, 40.01], [0.76, 1.04, 38.33], [0.76, 7.24, 37.47], [1.79, 2.07, 35.77], [-2.34, 4.14, 34.92], [0.77, 1.05, 33.22], [0.78, 7.22, 32.34], [3.85, 4.14, 30.59], [-2.35, 4.14, 29.92], [3.86, 4.14, 40.85], [-0.28, 6.2, 40.01], [2.82, 3.1, 38.33], [-1.31, 5.17, 37.47], [3.85, 4.14, 35.77], [-0.27, 6.2, 34.92], [2.81, 3.09, 33.22], [-1.36, 5.22, 32.44], [1.79, 2.07, 30.69], [-0.28, 6.2, 29.95]], "relaxed_positions_A": [[-4.09, 4.11, 7.15], [4.09, 4.11, 8.93], [1.88, 4.49, 8.88], [-0.43, 6.02, 8.92], [-0.04, 4.11, 9.01], [-1.96, 3.72, 9.02], [0.35, 2.19, 8.96], [4.05, 4.11, 10.83], [0.03, 4.15, 11.19], [0.0, 0.0, 13.13], [2.07, 4.13, 13.13], [0.0, 6.2, 13.13], [0.0, 4.13, 13.13], [-2.07, 4.13, 13.13], [0.0, 2.07, 13.13], [0.0, 0.0, 15.2], [0.0, 4.13, 15.2], [0.0, 0.0, 17.26], [2.07, 4.13, 17.26], [0.0, 6.2, 17.26], [0.0, 4.13, 17.26], [-2.07, 4.13, 17.26], [0.0, 2.07, 17.26], [0.0, 0.0, 19.33], [0.0, 4.13, 19.33], [0.0, 0.0, 21.39], [2.07, 4.13, 21.39], [0.0, 6.2, 21.39], [0.0, 4.13, 21.39], [-2.07, 4.13, 21.39], [0.0, 2.07, 21.39], [4.08, 4.12, 23.47], [0.01, 4.14, 23.53], [4.08, 4.15, 25.53], [1.94, 3.9, 25.69], [0.2, 6.38, 25.67], [-0.05, 4.15, 25.54], [-2.04, 4.4, 25.56], [-0.3, 1.92, 25.63], [-0.17, 4.13, 27.65], [-0.21, 4.14, 40.78], [-0.21, 2.07, 39.94], [-1.25, 3.1, 38.26], [2.88, 5.16, 37.4], [-0.21, 4.13, 35.7], [-0.21, 2.07, 34.85], [-1.23, 3.12, 33.12], [2.86, 5.2, 32.27], [1.86, 6.2, 30.54], [-0.2, 2.07, 29.89], [1.85, 6.2, 40.78], [1.85, 4.13, 39.94], [0.82, 5.16, 38.26], [0.82, 3.1, 37.4], [1.85, 6.2, 35.7], [1.86, 4.13, 34.85], [0.81, 5.15, 33.12], [0.89, 3.03, 32.39], [-0.2, 4.13, 29.5], [1.86, 4.13, 29.89], [1.85, 2.07, 40.78], [-2.28, 4.13, 39.94], [0.82, 1.03, 38.26], [0.82, 7.23, 37.4], [1.85, 2.07, 35.7], [-2.28, 4.13, 34.85], [0.83, 1.04, 33.17], [0.85, 7.2, 32.27], [3.92, 4.13, 30.52], [-2.28, 4.14, 29.88], [3.92, 4.14, 40.78], [-0.21, 6.2, 39.94], [2.89, 3.1, 38.26], [-1.25, 5.16, 37.4], [3.92, 4.13, 35.7], [-0.21, 6.2, 34.85], [2.88, 3.09, 33.17], [-1.31, 5.23, 32.39], [1.86, 2.06, 30.64], [-0.21, 6.2, 29.89]], "largest_force_eV_per_A": 0.055}, "notes_on_the_results": {"known_limit": "Against measurements of liquid metals on crystals with a gap, this method's works of separation did worse than predicting no change. They are those of ideal, clean faces, and can be many times the measured ones, above all on diamond, SiC and nitrides. ", "warnings": ["The slab of UO₃ carries a field, by which its levels are put 0.23 eV lower at the interface than in its middle. The values are less sure for that.", "UO₃'s bare levels, and so the dipole, are those of its partly filled plane, and may be far from a real surface's. So may the line-up, where the crystals hardly bond."]}, "run_times": ["structure search with the learned potential PET-MAD and D3 (80 atoms): 214 s on 16 vCPUs (AMD EPYC).", "r²SCAN+rVV10 potentials and edges of a bulk crystal in our DFT code (4 atoms): 8 s on 16 vCPUs (AMD EPYC).", "HSE06 band edges of a bulk crystal in our DFT code (4 atoms): 14 s on 16 vCPUs (AMD EPYC).", "r²SCAN+rVV10 relaxation of a slab in our DFT code, 2 runs (40 to 80 atoms): 277 to 2,985 s each on 16 vCPUs (AMD EPYC).", "r²SCAN+rVV10 single point of a slab in our DFT code, 2 runs (40 to 80 atoms): 195 to 982 s each on 16 vCPUs (AMD EPYC, Intel Xeon).", "r²SCAN+rVV10 relaxation of a slab in our DFT code (40 atoms): 40 s on 16 vCPUs (AMD EPYC).", "r²SCAN+rVV10 single point of a slab in our DFT code (40 atoms): 25 s on 16 vCPUs (AMD EPYC)."]}